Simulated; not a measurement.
{"material": "I4/mmm Ba₂PbO₄(001) on R-3m KNdTe₂(10-14)", "family": "junctions of semiconductors and insulators", "design": {"substrate": "KNdTe2", "film": "Ba2PbO4", "fit": 1}, "method": "One abrupt interface between two stoichiometric slabs in vacuum, at 0 K, with the film strained to the substrate. Indices are on the axes of each space group's standard setting. Each crystal was relaxed beforehand in r²SCAN+rVV10 in VASP. The learned potential PET-MAD ranked its faces and endings, and with D3 chose the arrangement, and but for magnetic metals and some other magnets set the film's thinning and inner displacements and each slab's far face, which DFT holds as they are. r²SCAN+rVV10 in our DFT code (PAW, 480 eV, dipole correction) relaxed up to 6 Å on each side of the interface, and the same atoms of each slab alone, for up to three pairs of endings. The values are those of the pair with the highest work of separation less the cost of its two cuts, which is the potential's less what the bare slabs gain in DFT. Band edges are those of the unstrained bulk crystals in HSE06, plus any spin–orbit shift from r²SCAN in VASP, lined up by the atoms' potentials in each slab's middle, and followed to the interface along any field there.", "check_against_measurements": {"summary": "The valence offsets were compared with published measurements on 103 pairs, whatever face was measured, and the conduction offsets on 40, many of them derived from measured gaps. They were 0.91 and 0.93 eV off (root mean square). Half of the valence offsets were within 0.38 eV, but 19 missed by over 1 eV, and the worst by 3.9 eV. Sorted afterwards, those with a face that is said to be made neutral by a partly filled plane, or with a warning of a field, did no better than predicting no change, and those with a gap of over 6 eV were about 1.2 eV off. The work and the dipole are unchecked. About a fifth of the library was added after this comparison: most of its magnets, ordered alloys and semimetals, every crystal of over 24 atoms, and those with Pr, Nd or a noble gas.", "properties": {"valence offset": {"bar": "missed, with a mean error in a change of 0.92 eV, against a bar of 0.35 and 1.76 for predicting no change", "least_change_taken_as_resolved": "0.95 eV"}, "conduction offset": {"bar": "missed, with a mean error in a change of 0.70 eV, against a bar of 0.35 and 1.42 for predicting no change", "least_change_taken_as_resolved": "0.95 eV"}}}, "known_limit": "Our DFT code often warns that a k-mesh, which is shifted off Γ, lacks the crystal's symmetry. For 107 bulk crystals with that warning, the HSE06 gaps were within 0.1 eV of VASP's. Its effect on the slabs is untested.", "warnings": ["The 4f electrons of Nd are held in the core, as for a trivalent atom, by pslibrary's PAW files with an added f projector that was set by agreement with VASP.", "In real KNdTe₂, 4f levels can lie inside this gap, which may then be narrower, and neither code has them.", "Nothing tests how far the two crystals would react in time, or whether this interface could be grown. Other faces, endings or oxygen contents can give very different values."], "caution": "Some of these results are doubtful; see the notes after them.", "substrate": {"formula": "KNdTe2", "space_group": "R-3m", "lattice_lengths_A": [4.596, 4.596, 24.346], "face": "(10-14)", "cells_in_the_ending": 1, "outer_planes_before_relaxing": "KNdTe₂, KNdTe₂ at 3.5 Å", "on_the_relaxed_bare_face": "each element's outermost atom lies at a depth of 0.0 Å for Te, 0.1 Å for K and 0.5 Å for Nd", "hse06_gap_eV": 1.59, "r2scan_rvv10_gap_without_spin_orbit_coupling_eV": 1.52, "spin_orbit_coupling_included": true, "bare_ionisation_energy_eV": 4.68, "bare_electron_affinity_eV": 3.09}, "film": {"formula": "Ba2PbO4", "space_group": "I4/mmm", "lattice_lengths_A": [4.31, 4.31, 13.245], "face": "(001)", "cells_in_the_ending": 1, "outer_planes_before_relaxing": "BaO, PbO₂ at 2.2 Å", "on_the_relaxed_bare_face": "each element's outermost atom lies at a depth of 0.0 Å for O, 0.2 Å for Ba and 2.1 Å for Pb", "note": "The lattice lengths are the unstrained crystal's, and the bare levels the strained film's.", "hse06_gap_eV": 2.41, "r2scan_rvv10_gap_without_spin_orbit_coupling_eV": 1.74, "spin_orbit_coupling_included": true, "bare_ionisation_energy_eV": 4.76, "bare_electron_affinity_eV": 2.35}, "fit": "5 cells of Ba₂PbO₄(001) on 2 of KNdTe₂(10-14), with [120] along [1-210], in 89.1 Å² and 161 atoms; the film is strained by +0.6% and −4.6% in the plane and +1.7% along its normal", "values": {"valence_offset_eV": -2.77, "conduction_offset_eV": -1.95, "work_of_separation_J_per_m2": 0.7, "shortest_distance_across_A": 2.12, "interface_dipole_eV": -2.69, "alignment": "a broken gap (type III), with the lower conduction edge in Ba₂PbO₄ and the higher valence edge in KNdTe₂"}, "standard_errors": {"valence_offset_eV": 0.2, "conduction_offset_eV": 0.2, "interface_dipole_eV": 0.2}, "definitions": {"valence_offset_eV": "The film's valence edge less the substrate's.", "conduction_offset_eV": "The film's conduction edge less the substrate's.", "work_of_separation_J_per_m2": "The energy to part the interface into two relaxed slabs, with the film still strained.", "shortest_distance_across_A": "The shortest distance between an atom of the substrate and one of the film.", "interface_dipole_eV": "How far joining raises the film's levels against the substrate's, from where a common vacuum level puts them.", "standard_errors": "Rough allowances for tied endings, a field in a slab, charge in r²SCAN's bands or a semimetal's gap on the k-mesh. They aren't statistical, and leave out the method's own error."}, "search": ["the learned potential PET-MAD, with D3's dispersion, relaxed 32 placings, and has a work of separation of 0.92 J/m² for this one", "KNdTe₂ ends, before relaxing and in one cell of its face, in KNdTe₂, KNdTe₂ at 3.5 Å", "Ba₂PbO₄ ends, before relaxing and in one cell of its face, in BaO, PbO₂ at 2.2 Å", "the potential has no spin, and was given La in place of Nd"], "other_endings": [], "bonding": "shortest distance across 2.12 Å (O–Nd, the film's atom first); contacts within 1.17 times their covalent radii and 0.7 Å of both atoms' shortest: O–Nd 2.2 per nm² at 2.12–2.26 Å, Ba–Te 5.6 per nm² at 3.45–4.13 Å, Ba–K 2.2 per nm² at 3.81–3.96 Å", "structure": {"cell_A": [[9.191, 0.0, 0.0], [0.0, 9.696, 0.0], [0.0, 0.0, 56.0]], "symbols": "Te K Nd Te Te K Nd Te Te K Nd Te Te K Nd Te Te K Nd Te Te K Nd Te Te K Nd Te Te K Nd Te Te K Nd Te Te K Nd Te Te K Nd Te Te K Nd Te Te K Nd Te Te K Nd Te O Ba Pb O O Ba O O Ba Pb O O Ba O O Ba Pb O O Ba O O Ba Pb O O Ba O O Ba Pb O O Ba O O Ba Pb O O Ba O O Ba Pb O O Ba O O Ba Pb O O Ba O O Ba Pb O O Ba O O Ba Pb O O Ba O O Ba Pb O O Ba O O Ba Pb O O Ba O O Ba Pb O O Ba O O Ba Pb O O Ba O O Ba Pb O O Ba O", "substrate_atoms": 56, "positions_from_the_learned_potential_A": [[2.3, 8.79, 7.19], [4.6, 6.15, 7.36], [4.6, 1.19, 7.6], [2.3, 3.46, 7.51], [4.59, 1.32, 10.73], [2.3, 8.4, 10.74], [2.3, 3.59, 10.75], [9.19, 5.81, 10.88], [2.3, 3.62, 14.01], [4.6, 0.98, 14.15], [4.6, 5.83, 14.15], [2.3, 8.04, 14.29], [4.6, 5.8, 17.34], [2.3, 3.16, 17.48], [2.3, 8.01, 17.48], [0.0, 0.52, 17.62], [2.3, 7.98, 20.67], [4.6, 5.34, 20.81], [4.6, 0.49, 20.81], [2.3, 2.7, 20.95], [4.61, 0.53, 23.98], [2.3, 7.58, 24.27], [2.3, 2.82, 24.26], [0.01, 4.99, 24.31], [2.3, 2.74, 27.47], [0.02, 0.15, 27.32], [0.04, 5.05, 27.92], [2.29, 7.43, 27.76], [6.9, 8.79, 7.19], [0.01, 6.15, 7.36], [0.0, 1.19, 7.6], [6.89, 3.46, 7.51], [9.19, 1.32, 10.73], [6.89, 8.4, 10.74], [6.89, 3.59, 10.75], [4.59, 5.81, 10.88], [6.89, 3.62, 14.01], [9.19, 0.98, 14.15], [9.19, 5.83, 14.15], [6.89, 8.04, 14.29], [9.19, 5.8, 17.34], [6.89, 3.16, 17.48], [6.89, 8.01, 17.48], [4.6, 0.52, 17.62], [6.89, 7.98, 20.67], [9.19, 5.34, 20.81], [9.19, 0.49, 20.81], [6.89, 2.7, 20.95], [0.0, 0.53, 23.99], [6.91, 7.57, 24.38], [6.91, 2.82, 24.31], [4.6, 4.99, 24.26], [6.93, 2.77, 27.55], [4.62, 0.22, 27.3], [4.55, 5.19, 27.76], [6.9, 7.39, 28.01], [7.61, 8.12, 48.81], [6.7, 5.22, 48.63], [5.78, 2.31, 46.66], [7.61, 3.28, 46.67], [4.85, 4.25, 46.68], [6.69, 5.21, 44.69], [5.78, 2.31, 44.48], [6.69, 5.22, 42.13], [5.78, 2.31, 41.91], [6.7, 5.22, 39.94], [4.86, 4.25, 39.94], [7.61, 3.28, 39.94], [7.62, 8.13, 37.96], [6.7, 5.22, 37.75], [7.39, 7.77, 35.38], [6.7, 5.2, 35.16], [7.56, 8.15, 33.27], [5.68, 7.11, 32.72], [8.58, 6.22, 33.04], [6.72, 5.15, 31.02], [5.81, 1.94, 31.12], [0.26, 4.25, 48.81], [8.53, 1.34, 48.63], [7.61, 8.13, 46.66], [0.26, 9.1, 46.67], [6.69, 0.37, 46.68], [8.53, 1.34, 44.69], [7.61, 8.13, 44.48], [8.53, 1.34, 42.13], [7.62, 8.13, 41.91], [8.53, 1.34, 39.94], [6.7, 0.37, 39.94], [0.26, 9.1, 39.94], [0.26, 4.25, 37.96], [8.53, 1.34, 37.75], [0.41, 4.38, 35.35], [8.59, 1.46, 35.2], [0.38, 4.35, 33.21], [7.73, 3.31, 32.9], [1.25, 2.43, 33.07], [8.47, 1.4, 31.0], [7.72, 8.63, 31.23], [3.93, 6.19, 48.81], [3.02, 3.28, 48.63], [2.1, 0.37, 46.66], [3.94, 1.34, 46.67], [1.17, 2.31, 46.68], [3.01, 3.28, 44.69], [2.1, 0.37, 44.48], [3.02, 3.28, 42.13], [2.1, 0.37, 41.91], [3.02, 3.28, 39.94], [1.18, 2.31, 39.94], [3.94, 1.34, 39.94], [3.94, 6.19, 37.96], [3.02, 3.28, 37.75], [3.82, 6.13, 35.36], [3.09, 3.16, 35.2], [3.86, 6.12, 33.23], [2.14, 5.23, 32.34], [4.82, 4.22, 33.07], [3.2, 3.04, 30.96], [1.88, 0.35, 31.07], [5.77, 2.31, 48.81], [4.86, 9.09, 48.63], [3.94, 6.19, 46.66], [5.78, 7.16, 46.67], [3.01, 8.12, 46.68], [4.85, 9.09, 44.69], [3.94, 6.19, 44.48], [4.86, 9.1, 42.13], [3.94, 6.19, 41.91], [4.86, 9.1, 39.94], [3.02, 8.13, 39.94], [5.78, 7.16, 39.94], [5.78, 2.31, 37.96], [4.86, 9.1, 37.75], [5.82, 2.56, 35.37], [4.78, 9.06, 35.2], [5.83, 2.29, 33.21], [3.99, 1.2, 33.2], [6.69, 0.38, 33.69], [4.95, 9.13, 31.12], [4.48, 4.94, 29.81], [2.09, 0.37, 48.81], [1.18, 7.15, 48.63], [0.26, 4.25, 46.66], [2.1, 5.22, 46.67], [8.52, 6.18, 46.68], [1.18, 7.15, 44.69], [0.26, 4.25, 44.48], [1.18, 7.16, 42.13], [0.26, 4.25, 41.91], [1.18, 7.16, 39.94], [8.53, 6.19, 39.94], [2.1, 5.22, 39.94], [2.1, 0.37, 37.96], [1.18, 7.16, 37.75], [2.2, 0.47, 35.38], [1.13, 7.2, 35.24], [2.05, 0.36, 33.17], [0.23, 9.13, 33.69], [2.95, 8.03, 33.0], [0.96, 7.36, 30.99], [9.17, 4.92, 30.0]], "relaxed_positions_A": [[2.3, 8.79, 7.19], [4.6, 6.15, 7.36], [4.6, 1.19, 7.6], [2.3, 3.46, 7.51], [4.59, 1.32, 10.73], [2.3, 8.4, 10.74], [2.3, 3.59, 10.75], [9.19, 5.81, 10.88], [2.3, 3.62, 14.01], [4.6, 0.98, 14.15], [4.6, 5.83, 14.15], [2.3, 8.04, 14.29], [4.6, 5.8, 17.34], [2.3, 3.16, 17.48], [2.3, 8.01, 17.48], [0.0, 0.52, 17.62], [2.3, 7.98, 20.67], [4.6, 5.34, 20.81], [4.6, 0.49, 20.81], [2.3, 2.7, 20.95], [4.61, 0.5, 23.96], [2.29, 7.5, 24.17], [2.31, 2.74, 24.16], [0.01, 4.87, 24.49], [2.35, 2.59, 27.43], [0.04, -0.02, 27.25], [0.08, 4.74, 28.02], [2.27, 7.17, 27.72], [6.9, 8.79, 7.19], [0.01, 6.15, 7.36], [0.0, 1.19, 7.6], [6.89, 3.46, 7.51], [9.19, 1.32, 10.73], [6.89, 8.4, 10.74], [6.89, 3.59, 10.75], [4.59, 5.81, 10.88], [6.89, 3.62, 14.01], [9.19, 0.98, 14.15], [9.19, 5.83, 14.15], [6.89, 8.04, 14.29], [9.19, 5.8, 17.34], [6.89, 3.16, 17.48], [6.89, 8.01, 17.48], [4.6, 0.52, 17.62], [6.89, 7.98, 20.67], [9.19, 5.34, 20.81], [9.19, 0.49, 20.81], [6.89, 2.7, 20.95], [0.01, 0.5, 23.97], [6.93, 7.5, 24.25], [6.92, 2.74, 24.19], [4.62, 4.89, 24.28], [6.92, 2.62, 27.54], [4.63, -0.0, 27.19], [4.58, 5.02, 27.65], [7.0, 7.11, 27.99], [7.59, 8.15, 48.64], [6.67, 5.24, 48.45], [5.75, 2.34, 46.49], [7.59, 3.31, 46.49], [4.83, 4.27, 46.51], [6.67, 5.24, 44.52], [5.75, 2.34, 44.31], [6.67, 5.25, 41.95], [5.76, 2.34, 41.73], [6.67, 5.25, 39.76], [4.83, 4.28, 39.76], [7.59, 3.31, 39.76], [7.59, 8.16, 37.79], [6.67, 5.25, 37.58], [7.37, 7.76, 35.24], [6.7, 5.21, 34.96], [7.56, 8.21, 33.15], [5.68, 7.15, 32.6], [8.56, 6.26, 32.89], [6.64, 5.06, 30.93], [5.87, 2.04, 31.04], [0.23, 4.28, 48.64], [8.51, 1.37, 48.45], [7.59, 8.16, 46.49], [0.24, 9.13, 46.49], [6.66, 0.4, 46.51], [8.51, 1.37, 44.52], [7.59, 8.16, 44.31], [8.51, 1.37, 41.95], [7.59, 8.16, 41.73], [8.51, 1.37, 39.76], [6.67, 0.4, 39.76], [0.24, 9.13, 39.76], [0.24, 4.28, 37.79], [8.51, 1.37, 37.58], [0.42, 4.43, 35.12], [8.6, 1.56, 35.0], [0.33, 4.38, 32.89], [7.68, 3.34, 32.96], [1.22, 2.45, 32.92], [8.53, 1.59, 30.8], [7.7, 8.73, 31.14], [3.91, 6.22, 48.64], [3.0, 3.31, 48.45], [2.08, 0.4, 46.49], [3.91, 1.37, 46.49], [1.15, 2.34, 46.51], [2.99, 3.3, 44.52], [2.08, 0.4, 44.31], [3.0, 3.31, 41.95], [2.08, 0.4, 41.73], [3.0, 3.31, 39.76], [1.16, 2.34, 39.76], [3.92, 1.37, 39.76], [3.92, 6.22, 37.79], [3.0, 3.31, 37.58], [3.83, 6.19, 35.22], [3.02, 3.23, 34.99], [3.88, 6.17, 33.09], [2.14, 5.31, 32.28], [4.78, 4.26, 32.99], [3.12, 3.09, 30.84], [1.8, 0.31, 30.96], [5.75, 2.34, 48.64], [4.84, 9.12, 48.45], [3.92, 6.22, 46.49], [5.75, 7.19, 46.49], [2.99, 8.15, 46.51], [4.83, 9.12, 44.52], [3.91, 6.22, 44.31], [4.83, 9.13, 41.95], [3.92, 6.22, 41.73], [4.83, 9.13, 39.76], [3.0, 8.16, 39.76], [5.75, 7.19, 39.76], [5.76, 2.34, 37.79], [4.83, 9.13, 37.58], [5.74, 2.57, 35.25], [4.73, 9.07, 35.02], [5.79, 2.29, 33.11], [3.96, 1.21, 32.98], [6.66, 0.4, 33.62], [5.02, 9.19, 30.95], [4.47, 4.87, 29.76], [2.07, 0.4, 48.64], [1.16, 7.18, 48.45], [0.24, 4.28, 46.49], [2.08, 5.25, 46.49], [8.5, 6.21, 46.51], [1.15, 7.18, 44.52], [0.24, 4.28, 44.31], [1.16, 7.19, 41.95], [0.24, 4.28, 41.73], [1.16, 7.19, 39.76], [8.51, 6.22, 39.76], [2.08, 5.25, 39.76], [2.08, 0.4, 37.79], [1.16, 7.19, 37.58], [2.23, 0.58, 35.24], [1.12, 7.12, 35.03], [2.02, 0.38, 33.04], [0.23, 9.14, 33.65], [2.93, 8.06, 32.92], [0.92, 7.45, 30.88], [9.24, 4.39, 30.25]], "largest_force_eV_per_A": 0.043}, "notes_on_the_results": {"warnings": ["In r²SCAN's narrower gaps the two crystals' bands overlap, so charge that passes between them may make the offsets too small.", "The joined cell has rearranged, moving an atom of O in Ba₂PbO₄ by 1.8 Å, and another search could end elsewhere.", "The crystals have begun to react or mix, and the values include that. These atoms have lost at least half of their shortest bonds to their own crystal, and are bonded to the other: 1 O of Ba₂PbO₄ (from Pb to Nd)."]}, "run_times": ["structure search with the learned potential PET-MAD and D3 (161 atoms): 320 s on 16 vCPUs (AMD EPYC).", "r²SCAN+rVV10 potentials and edges of a bulk crystal in our DFT code, 2 runs (4 to 7 atoms): 5 to 9 s each on 16 vCPUs (AMD EPYC, Intel Xeon).", "HSE06 band edges of a bulk crystal in our DFT code (4 atoms): 37 s on 16 vCPUs (AMD EPYC).", "HSE06 band edges of a bulk crystal in our DFT code (7 atoms): 12 s on 16 vCPUs (Intel Xeon).", "r²SCAN+rVV10 relaxation of a slab in our DFT code, 3 runs (56 to 161 atoms): 152 to 934 s each on 16 vCPUs (Intel Xeon).", "r²SCAN+rVV10 single point of a slab in our DFT code, 3 runs (56 to 161 atoms): 39 to 176 s each on 16 vCPUs (Intel Xeon)."]}